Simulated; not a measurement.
{"material": "P2₁/c LaTaO₄(100) on Cmce P(010)", "family": "junctions of semiconductors and insulators", "design": {"substrate": "P", "film": "LaTaO4", "fit": 1}, "method": "One abrupt interface between two stoichiometric slabs in vacuum, at 0 K, with the film strained to the substrate. Indices are on the axes of each space group's standard setting. Each crystal was relaxed beforehand in r²SCAN+rVV10 in VASP. The learned potential PET-MAD ranked its faces and endings, and with D3 chose the arrangement, and but for magnetic metals and some other magnets set the film's thinning and inner displacements and each slab's far face, which DFT holds as they are. r²SCAN+rVV10 in our DFT code (PAW, 480 eV, dipole correction) relaxed up to 6 Å on each side of the interface, and the same atoms of each slab alone, for up to three pairs of endings. The values are those of the pair with the highest work of separation less the cost of its two cuts, which is the potential's less what the bare slabs gain in DFT. Band edges are those of the unstrained bulk crystals in HSE06, plus any spin–orbit shift from r²SCAN in VASP, lined up by the atoms' potentials in each slab's middle, and followed to the interface along any field there.", "check_against_measurements": {"summary": "The valence offsets were compared with published measurements on 103 pairs, whatever face was measured, and the conduction offsets on 40, many of them derived from measured gaps. They were 0.91 and 0.93 eV off (root mean square). Half of the valence offsets were within 0.38 eV, but 19 missed by over 1 eV, and the worst by 3.9 eV. Sorted afterwards, those with a face that is said to be made neutral by a partly filled plane, or with a warning of a field, did no better than predicting no change, and those with a gap of over 6 eV were about 1.2 eV off. The work and the dipole are unchecked. About a fifth of the library was added after this comparison: most of its magnets, ordered alloys and semimetals, every crystal of over 24 atoms, and those with Pr, Nd or a noble gas.", "properties": {"valence offset": {"bar": "missed, with a mean error in a change of 0.92 eV, against a bar of 0.35 and 1.76 for predicting no change", "least_change_taken_as_resolved": "0.95 eV"}, "conduction offset": {"bar": "missed, with a mean error in a change of 0.70 eV, against a bar of 0.35 and 1.42 for predicting no change", "least_change_taken_as_resolved": "0.95 eV"}}}, "known_limit": "Our DFT code often warns that a k-mesh, which is shifted off Γ, lacks the crystal's symmetry. For 107 bulk crystals with that warning, the HSE06 gaps were within 0.1 eV of VASP's. Its effect on the slabs is untested.", "warnings": ["Nothing tests how far the two crystals would react in time, or whether this interface could be grown. Other faces, endings or oxygen contents can give very different values."], "caution": "Some of these results are doubtful; see the notes after them.", "substrate": {"formula": "P", "space_group": "Cmce", "lattice_lengths_A": [3.287, 10.659, 4.484], "face": "(010)", "cells_in_the_ending": 1, "outer_planes_before_relaxing": "P₂, P₂ at 2.1 Å", "hse06_gap_eV": 0.39, "r2scan_rvv10_gap_without_spin_orbit_coupling_eV": 0.01, "spin_orbit_coupling_included": false, "bare_ionisation_energy_eV": 4.66, "bare_electron_affinity_eV": 4.26}, "film": {"formula": "LaTaO4", "space_group": "P2_1/c", "lattice_lengths_A": [7.617, 5.561, 7.799], "face": "(100)", "cells_in_the_ending": 1, "outer_planes_before_relaxing": "La₂O₂, O₂ at 0.3 Å, Ta₂O₂ at 1.6 Å, O₂ at 2.5 Å", "on_the_relaxed_bare_face": "each element's outermost atom lies at a depth of 0.0 Å for O, 0.6 Å for La and 1.4 Å for Ta", "note": "The lattice lengths are the unstrained crystal's, and the bare levels the strained film's.", "hse06_gap_eV": 5.0, "r2scan_rvv10_gap_without_spin_orbit_coupling_eV": 3.98, "spin_orbit_coupling_included": true, "bare_ionisation_energy_eV": 7.31, "bare_electron_affinity_eV": 2.31}, "fit": "1 cell of LaTaO₄(100) on 3 of P(010), with [010] along [10-1], in 44.2 Å² and 132 atoms; the film is strained by +3.0% and −1.0% in the plane and −0.5% along its normal", "values": {"valence_offset_eV": -2.62, "conduction_offset_eV": 1.98, "work_of_separation_J_per_m2": 0.45, "shortest_distance_across_A": 2.79, "interface_dipole_eV": 0.03, "alignment": "straddling (type I), with the lower conduction edge in P and the higher valence edge in P"}, "standard_errors": {}, "definitions": {"valence_offset_eV": "The film's valence edge less the substrate's.", "conduction_offset_eV": "The film's conduction edge less the substrate's.", "work_of_separation_J_per_m2": "The energy to part the interface into two relaxed slabs, with the film still strained.", "shortest_distance_across_A": "The shortest distance between an atom of the substrate and one of the film.", "interface_dipole_eV": "How far joining raises the film's levels against the substrate's, from where a common vacuum level puts them."}, "search": ["the learned potential PET-MAD, with D3's dispersion, relaxed 32 placings, and has a work of separation of 0.56 J/m² for this one", "P ends, before relaxing and in one cell of its face, in P₂, P₂ at 2.1 Å", "LaTaO₄ ends, before relaxing and in one cell of its face, in La₂O₂, O₂ at 0.3 Å, Ta₂O₂ at 1.6 Å, O₂ at 2.5 Å"], "other_endings": [], "bonding": "shortest distance across 2.79 Å (O–P, the film's atom first); contacts within 1.17 times their covalent radii and 0.7 Å of both atoms' shortest: La–P 6.8 per nm² at 3.47–3.66 Å", "structure": {"cell_A": [[3.287, 4.484, 0.0], [-6.574, 4.484, 0.0], [0.0, 0.0, 60.48]], "symbols": "P P P P P P P P P P P P P P P P P P P P P P P P P P P P P P P P P P P P P P P P P P P P P P P P P P P P P P P P P P P P O O La La O O Ta Ta O O O O O O O O Ta Ta O O La La O O O O La La O O Ta Ta O O O O O O O O Ta Ta O O La La O O O O La La O O Ta Ta O O O O O O O O Ta Ta O O La La O O", "substrate_atoms": 60, "positions_from_the_learned_potential_A": [[-1.65, 6.38, 6.95], [-3.3, 4.92, 6.94], [-1.65, 7.16, 9.04], [-3.3, 8.62, 9.04], [-3.29, 6.34, 12.26], [-1.64, 4.87, 12.26], [-3.29, 7.11, 14.37], [-4.93, 4.1, 14.37], [-1.64, 6.34, 17.59], [-3.29, 4.87, 17.59], [-1.64, 7.11, 19.7], [-3.29, 8.58, 19.7], [-3.29, 6.34, 22.92], [-1.64, 4.87, 22.92], [-3.29, 7.11, 25.03], [-4.93, 4.1, 25.03], [-1.66, 6.21, 28.15], [-3.32, 4.74, 28.2], [-1.66, 6.91, 30.26], [-3.26, 8.43, 30.36], [-4.94, 6.38, 6.95], [-0.01, 0.44, 6.94], [1.64, 2.67, 9.04], [-0.01, 4.14, 9.04], [-0.0, 1.85, 12.26], [-4.93, 4.87, 12.26], [0.0, 2.63, 14.37], [1.64, 4.1, 14.37], [-4.93, 6.34, 17.59], [-0.0, 0.39, 17.59], [1.64, 2.63, 19.7], [0.0, 4.1, 19.7], [-0.0, 1.85, 22.92], [-4.93, 4.87, 22.92], [0.0, 2.63, 25.03], [1.64, 4.1, 25.03], [-4.94, 6.24, 28.24], [-0.02, 0.29, 28.29], [1.62, 2.54, 30.33], [-0.01, 4.06, 30.36], [-1.65, 1.89, 6.95], [-0.01, 4.92, 6.94], [-1.65, 2.67, 9.04], [-3.3, 4.14, 9.04], [-0.0, 6.34, 12.26], [1.64, 4.87, 12.26], [-3.29, 2.63, 14.37], [-1.64, 4.1, 14.37], [-1.64, 1.85, 17.59], [-0.0, 4.87, 17.59], [-1.64, 2.63, 19.7], [-3.29, 4.1, 19.7], [-0.0, 6.34, 22.92], [1.64, 4.87, 22.92], [-3.29, 2.63, 25.03], [-1.64, 4.1, 25.03], [-1.66, 1.75, 28.32], [0.0, 4.76, 28.24], [-1.66, 2.59, 30.4], [-3.36, 3.98, 30.29], [-4.86, 3.56, 53.54], [-0.09, 3.52, 53.47], [-1.08, 5.86, 52.86], [2.24, 3.67, 52.73], [-3.5, 6.03, 53.19], [-1.97, 1.35, 53.14], [-4.32, 4.69, 52.12], [-0.97, 2.56, 52.09], [0.47, 1.05, 52.04], [-2.38, 3.91, 52.02], [0.5, 3.63, 51.0], [-1.64, 7.48, 51.06], [-3.84, 5.66, 50.38], [-1.74, 1.84, 50.34], [2.78, 3.82, 49.46], [-1.02, 5.34, 49.45], [1.01, 4.64, 49.42], [-2.41, 6.69, 49.44], [0.25, 3.41, 48.15], [-4.72, 3.3, 48.18], [-2.27, 3.48, 48.14], [-5.67, 5.57, 48.12], [-1.69, 1.19, 47.82], [-3.24, 5.82, 47.84], [-6.3, 4.53, 46.12], [-1.46, 4.39, 46.1], [-2.43, 6.72, 45.8], [0.96, 4.63, 45.83], [1.62, 2.31, 45.79], [-3.27, 2.41, 45.76], [-5.72, 5.6, 44.51], [-2.31, 3.51, 44.52], [-0.91, 1.89, 44.52], [-3.67, 4.86, 44.51], [-0.77, 4.55, 43.63], [-2.94, 8.33, 43.66], [1.37, 2.04, 42.88], [-3.04, 2.75, 42.86], [1.51, 4.69, 42.0], [-2.32, 6.2, 42.01], [-0.25, 5.47, 42.01], [-3.67, 7.56, 42.0], [-1.02, 4.27, 40.73], [-5.99, 4.17, 40.75], [-3.54, 4.35, 40.71], [-0.36, 1.96, 40.69], [-2.96, 2.06, 40.39], [-4.51, 6.68, 40.41], [-1.0, 0.91, 38.69], [-2.73, 5.26, 38.68], [-3.71, 7.59, 38.38], [-0.31, 5.5, 38.4], [0.35, 3.18, 38.37], [-4.54, 3.28, 38.33], [-0.23, 1.87, 37.1], [-3.45, 4.26, 37.06], [-2.2, 2.77, 37.07], [-4.99, 5.71, 37.13], [-2.09, 5.46, 36.18], [2.32, 4.68, 36.25], [0.05, 2.97, 35.54], [-4.34, 3.67, 35.44], [0.18, 5.56, 34.54], [-3.62, 7.05, 34.51], [-1.6, 6.39, 34.46], [1.62, 3.98, 34.5], [-2.36, 5.05, 33.36], [-0.62, 0.69, 33.49], [-4.78, 5.27, 33.23], [-1.62, 2.87, 33.74], [-4.32, 2.99, 32.99], [0.71, 3.08, 33.07]], "relaxed_positions_A": [[-1.65, 6.38, 6.95], [-3.3, 4.92, 6.94], [-1.65, 7.16, 9.04], [-3.3, 8.62, 9.04], [-3.29, 6.34, 12.26], [-1.64, 4.87, 12.26], [-3.29, 7.11, 14.37], [-4.93, 4.1, 14.37], [-1.64, 6.34, 17.59], [-3.29, 4.87, 17.59], [-1.64, 7.11, 19.7], [-3.29, 8.58, 19.7], [-3.29, 6.34, 22.92], [-1.64, 4.87, 22.92], [-3.29, 7.11, 25.03], [-4.93, 4.1, 25.03], [-1.62, 6.21, 28.19], [-3.28, 4.74, 28.22], [-1.61, 6.9, 30.33], [-3.21, 8.41, 30.39], [-4.94, 6.38, 6.95], [-0.01, 0.44, 6.94], [1.64, 2.67, 9.04], [-0.01, 4.14, 9.04], [0.0, 1.85, 12.26], [-4.93, 4.87, 12.26], [0.0, 2.63, 14.37], [1.64, 4.1, 14.37], [-4.93, 6.34, 17.59], [0.0, 0.39, 17.59], [1.64, 2.63, 19.7], [0.0, 4.1, 19.7], [0.0, 1.85, 22.92], [-4.93, 4.87, 22.92], [0.0, 2.63, 25.03], [1.64, 4.1, 25.03], [-4.9, 6.24, 28.26], [0.03, 0.29, 28.31], [1.67, 2.52, 30.38], [0.04, 4.03, 30.4], [-1.65, 1.89, 6.95], [-0.01, 4.92, 6.94], [-1.65, 2.67, 9.04], [-3.3, 4.14, 9.04], [0.0, 6.34, 12.26], [1.64, 4.87, 12.26], [-3.29, 2.63, 14.37], [-1.64, 4.1, 14.37], [-1.64, 1.85, 17.59], [0.0, 4.87, 17.59], [-1.64, 2.63, 19.7], [-3.29, 4.1, 19.7], [0.0, 6.34, 22.92], [1.64, 4.87, 22.92], [-3.29, 2.63, 25.03], [-1.64, 4.1, 25.03], [-1.62, 1.74, 28.32], [0.04, 4.74, 28.26], [-1.62, 2.57, 30.42], [-3.31, 3.97, 30.32], [-4.84, 3.54, 53.56], [-0.08, 3.5, 53.5], [-1.06, 5.84, 52.89], [2.25, 3.65, 52.76], [-3.48, 6.01, 53.22], [-1.95, 1.33, 53.17], [-4.3, 4.67, 52.15], [-0.95, 2.54, 52.12], [0.49, 1.03, 52.07], [-2.36, 3.89, 52.05], [0.52, 3.61, 51.03], [-1.62, 7.46, 51.08], [-3.82, 5.64, 50.41], [-1.72, 1.82, 50.37], [2.8, 3.8, 49.49], [-1.0, 5.32, 49.48], [1.03, 4.62, 49.45], [-2.4, 6.67, 49.47], [0.27, 3.39, 48.18], [-4.7, 3.28, 48.21], [-2.25, 3.46, 48.17], [-5.65, 5.55, 48.14], [-1.67, 1.17, 47.85], [-3.22, 5.8, 47.87], [-6.28, 4.51, 46.15], [-1.44, 4.37, 46.13], [-2.42, 6.7, 45.83], [0.98, 4.61, 45.86], [1.64, 2.29, 45.82], [-3.25, 2.39, 45.79], [-5.71, 5.58, 44.54], [-2.29, 3.49, 44.55], [-0.89, 1.87, 44.54], [-3.65, 4.84, 44.54], [-0.75, 4.53, 43.66], [-2.92, 8.31, 43.68], [1.39, 2.02, 42.91], [-3.03, 2.73, 42.88], [1.53, 4.67, 42.03], [-2.3, 6.18, 42.04], [-0.23, 5.45, 42.04], [-3.65, 7.54, 42.03], [-1.0, 4.25, 40.76], [-5.97, 4.15, 40.78], [-3.52, 4.33, 40.74], [-0.35, 1.94, 40.72], [-2.94, 2.04, 40.42], [-4.5, 6.66, 40.44], [-0.98, 0.89, 38.72], [-2.72, 5.24, 38.7], [-3.69, 7.57, 38.41], [-0.29, 5.48, 38.43], [0.37, 3.16, 38.4], [-4.52, 3.26, 38.36], [-0.24, 1.86, 37.14], [-3.45, 4.26, 37.11], [-2.17, 2.76, 37.06], [-4.97, 5.69, 37.13], [-2.1, 5.45, 36.19], [2.32, 4.68, 36.26], [0.08, 2.95, 35.57], [-4.3, 3.66, 35.44], [0.14, 5.55, 34.55], [-3.61, 7.1, 34.51], [-1.66, 6.41, 34.47], [1.57, 4.02, 34.51], [-2.39, 5.06, 33.35], [-0.68, 0.73, 33.5], [-4.83, 5.27, 33.38], [-1.67, 2.91, 33.87], [-4.35, 3.0, 33.0], [0.68, 3.1, 33.1]], "largest_force_eV_per_A": 0.12}, "notes_on_the_results": {"warnings": ["r²SCAN all but closes P's gap, so its edges are less sure."]}, "run_times": ["structure search with the learned potential PET-MAD and D3 (132 atoms): 331 s on 16 vCPUs (AMD EPYC).", "r²SCAN+rVV10 potentials and edges of a bulk crystal in our DFT code, 2 runs (4 to 24 atoms): 6 to 8 s each on 16 vCPUs (AMD EPYC).", "HSE06 band edges of a bulk crystal in our DFT code (4 atoms): 7 s on 16 vCPUs (AMD EPYC).", "HSE06 band edges of a bulk crystal in our DFT code (24 atoms): 14 s on 60 vCPUs (AMD EPYC).", "r²SCAN+rVV10 relaxation of a slab in our DFT code, 3 runs (60 to 132 atoms): 53 to 571 s each on 16 vCPUs (Intel Xeon).", "r²SCAN+rVV10 single point of a slab in our DFT code, 3 runs (60 to 132 atoms): 64 to 253 s each on 16 vCPUs (Intel Xeon)."]}